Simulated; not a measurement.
{"formula": "LaH(CN2)", "space_group": "P2_1/m", "property": "orbital make-up of the electronic states", "method": {"name": "r²SCAN, with Löwdin's projections of the states", "program": "our DFT code", "known_error": "In our tests on 61 crystals, our DFT code and VASP agreed within 0.05 eV on a centre and 1 point on a share nine times in ten, but another choice of orbitals often changes a share by 10 to 60% of itself, and typically moves a centre by 0.1 eV, or by 0.3 for an early metal's d and 0.7 for a metal's p."}, "notes": ["Our DFT code projects the states on free atoms' orbitals, made orthogonal by Löwdin's method, and our own script averages over energy, so counts and shares are approximate.", "A shell's centre is the mean energy of the middle 80% of its filled states, over all its element's atoms, and its marks are the means around their 10% and 90% points. Its count includes its share of the bonds, so a formally empty shell has one too.", "What a shell has below the lowest energy that is counted, as in the 2s bands of N, O and F, is left out, so its count can be short.", "Energies are from the valence-band top, and states are counted down to −12 eV. A shell may have gaps between its marks, so its centre is a mean and needn't be a level. Weight in a distant band can pull a mark far out, and the centre too.", "The shares of the highest filled and the lowest empty state are means over any states that are degenerate with them. Those within 0.3 eV can differ, since a flatter band nearby can outweigh that state.", "The rest of the states lies in shells that aren't named, such as most elements' outer s, or in no orbital, as between the atoms. Most metals' empty p shells aren't projected on, so their neighbours' counts and shares take in part of that weight.", "The d shell of La is wide enough to take in part of the neighbours' states, so its weight in the filled states can be too high.", "The f shell of La is empty in the free atom, so its count is mixed in from other states, and its weight in the filled states depends much on the projection.", "r²SCAN puts the empty f levels of La too low, so their share of the lowest empty states can be too high.", "The remaining notes are on the crystal's structure and ground state.", "The gap in r²SCAN is typically 20 to 30% too narrow, by our tests."], "values": {"filled_shells": {"La 5d": {"electrons_per_atom": 1.4, "centre_eV": -2.66, "lower_mark_eV": -5.8, "upper_mark_eV": -0.5}, "La 4f": {"electrons_per_atom": 0.2, "centre_eV": -1.69, "lower_mark_eV": -5.1, "upper_mark_eV": -0.3}, "C 2p": {"electrons_per_atom": 1.9, "centre_eV": -4.87, "lower_mark_eV": -5.5, "upper_mark_eV": -4.3}, "N 2p": {"electrons_per_atom": 3.8, "centre_eV": -3.22, "lower_mark_eV": -5.8, "upper_mark_eV": -0.6}, "H 1s": {"electrons_per_atom": 1.2, "centre_eV": -1.18, "lower_mark_eV": -2.4, "upper_mark_eV": -0.3}}, "shares_within_0.3_eV_of_the_valence_band_top_percent": {"N 2p": 47, "H 1s": 29, "La 5d": 15, "La 4f": 5, "the rest": 3}, "shares_within_0.3_eV_of_the_conduction_band_bottom_percent": {"La 5d": 49, "La 4f": 29, "C 2p": 12, "N 2p": 7, "H 1s": 1, "the rest": 3}, "shares_of_the_highest_filled_state_percent": {"N 2p": 63, "H 1s": 21, "La 5d": 6, "La 4f": 5, "the rest": 3}, "shares_of_the_lowest_empty_state_percent": {"La 5d": 48, "La 4f": 24, "C 2p": 15, "N 2p": 10, "the rest": 3}}, "structure": {"cell": {"a": 5.429, "b": 3.861, "c": 6.459, "beta": 104.34}, "sites": [["La", "2e", 0.1809, 0.25, 0.3007], ["C", "2e", 0.3356, 0.25, 0.8054], ["N", "2e", 0.1614, 0.25, 0.8951], ["N", "2e", 0.5034, 0.25, 0.7077], ["H", "2e", 0.8692, 0.25, 0.4935]], "relaxed_in": "r²SCAN", "starting_structure": "a guess, made by putting other elements into another crystal's structure, and relaxing or resizing it with learned potentials"}, "ground_state": {"method": "r²SCAN", "program": "our DFT code", "energy_above_hull_meV_per_atom": 0, "magnetic_order": "none"}, "run_times": {"this_property": ["Our DFT code, r²SCAN single point with density of states (10 atoms, 140 k-points, 1,386-point k-mesh for the density of states): 18 s on 16 vCPUs (Intel Xeon)."]}}